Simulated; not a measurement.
{"series": "Wet etching of Si(OH)₂F–OSiH₃ by F⁻", "what_changes": "the number of explicit waters", "about": "These values are gathered from the members' own records, and the series may have further members that aren't given here. A pair of members is compared in the methods that have both. The methods disagree on it if two put it in opposite orders, each by more than any stated margin, and it's otherwise too close to tell if one is within that margin. Signs are counted likewise. A percentage is null where the mean size is within the margin. Agreement between methods doesn't show that they're right.", "quantities": [{"quantity": "the free-energy barrier at 25 °C, in kJ/mol, as the largest rise from the separate reactants, their complex or an intermediate", "methods_and_checks": ["Each cluster is a free molecule, whose name gives the bond that breaks after a dash, or as atoms 1 and 2 of its SMILES, and one step's rate isn't a film's etch rate. The functionals' values are def2-TZVPD single points by PySCF 2.15.1, in SMD water unless another continuum is named, on B3LYP-D4's structures, which a learned potential proposed, and with B3LYP-D4's vibrations. Any CCSD(T) is Psi4 1.11's DLPNO, with MP2's correction to the basis limit and ωB97M-V's solvation. The separate reactants are the cluster alone, and the etchant with its waters, each at 1 mol/L but for water, which is pure. Every method's barrier is along the path whose top is the lowest found by ωB97M-V, though it may start from a minimum beside that path, and every method's highest free energy is on that same path, which needn't be the lowest by the other methods. These calculations missed their check against measurements. ωB97M-V's barriers are 13 kJ/mol (17%) off on average for molecules in water, and order 49 of 53 clearly different pairs rightly, but its differences are about as far off as the measured ones are large. Against films' etch rates it's 27 kJ/mol (30%) off for Si, Ge and their compounds, and 44 (54%) too low for metals' oxides. It orders only 24 of 35 clear pairs of films rightly, and wrongly makes nitride faster than silica in dilute HF, and Ge slower than Si in H₂O₂.", {"for": ["no further water molecules", "1 further water molecule"], "about": "The continuum alone hydrates a small ion too weakly, so with few waters the separate reactants lie too high, by tens of kJ/mol where there are none, and the levels above them are too low. The barrier can still be much higher, with so little water to carry a proton or hydrate the group that leaves."}], "members": [{"member": "no further water molecules", "note": "Associative.", "ωB97M-V": 70.4, "PBE0-D3(BJ)": 65.2, "r²SCAN-D4": 64.2, "LC-ωPBE-D3(BJ)": 74.8, "CCSD(T)": 68.3, "ωB97M-V in C-PCM": 67.7}, {"member": "1 further water molecule", "note": "Associative.", "ωB97M-V": 64.1, "PBE0-D3(BJ)": 56.2, "r²SCAN-D4": 54.0, "LC-ωPBE-D3(BJ)": 67.5, "CCSD(T)": 63.9, "ωB97M-V in C-PCM": 58.0}, {"member": "2 further water molecules", "note": "Associative.", "ωB97M-V": 55.0, "PBE0-D3(BJ)": 48.9, "r²SCAN-D4": 45.6, "LC-ωPBE-D3(BJ)": 56.6, "CCSD(T)": 54.5, "ωB97M-V in C-PCM": 54.9}, {"member": "3 further water molecules", "note": "Associative.", "ωB97M-V": 62.0, "PBE0-D3(BJ)": 58.6, "r²SCAN-D4": 48.8, "LC-ωPBE-D3(BJ)": 72.5, "CCSD(T)": 64.5, "ωB97M-V in C-PCM": 51.3}, {"member": "4 further water molecules", "note": "Associative.", "ωB97M-V": 75.8, "PBE0-D3(BJ)": 72.5, "r²SCAN-D4": 60.0, "LC-ωPBE-D3(BJ)": 87.8, "CCSD(T)": 80.5, "ωB97M-V in C-PCM": 63.5}, {"member": "6 further water molecules", "note": "Associative.", "ωB97M-V": 75.2, "PBE0-D3(BJ)": 66.5, "r²SCAN-D4": 57.0, "LC-ωPBE-D3(BJ)": 85.9, "ωB97M-V in C-PCM": 59.4}], "agreement": {"margin": 4.0, "all methods": {"on_each_member's_sign": {"agree": 6, "disagree": 0}, "on_each_pair's_order": {"agree": 7, "disagree": 3, "too_close_to_tell": 5}}, "PBE0-D3(BJ) against ωB97M-V": {"on_each_member's_sign": {"agree": 6, "disagree": 0}, "on_each_pair's_order": {"agree": 12, "disagree": 0, "too_close_to_tell": 3}, "mean_difference": -5.77, "mean_absolute_difference_as_percent_of_the_mean_size": 8.6, "mean_absolute_difference_in_changes_between_members_as_percent_of_their_mean_size": 27.6}, "r²SCAN-D4 against ωB97M-V": {"on_each_member's_sign": {"agree": 6, "disagree": 0}, "on_each_pair's_order": {"agree": 9, "disagree": 2, "too_close_to_tell": 4}, "mean_difference": -12.2, "mean_absolute_difference_as_percent_of_the_mean_size": 18.1, "mean_absolute_difference_in_changes_between_members_as_percent_of_their_mean_size": 54.9}, "LC-ωPBE-D3(BJ) against ωB97M-V": {"on_each_member's_sign": {"agree": 6, "disagree": 0}, "on_each_pair's_order": {"agree": 12, "disagree": 0, "too_close_to_tell": 3}, "mean_difference": 7.1, "mean_absolute_difference_as_percent_of_the_mean_size": 10.6, "mean_absolute_difference_in_changes_between_members_as_percent_of_their_mean_size": 53.4}, "ωB97M-V in C-PCM against ωB97M-V": {"on_each_member's_sign": {"agree": 6, "disagree": 0}, "on_each_pair's_order": {"agree": 8, "disagree": 2, "too_close_to_tell": 5}, "mean_difference": -7.95, "mean_absolute_difference_as_percent_of_the_mean_size": 11.9, "mean_absolute_difference_in_changes_between_members_as_percent_of_their_mean_size": 74.6}, "CCSD(T) against ωB97M-V": {"on_each_member's_sign": {"agree": 5, "disagree": 0}, "on_each_pair's_order": {"agree": 8, "disagree": 0, "too_close_to_tell": 2}, "mean_difference": 0.88, "mean_absolute_difference_as_percent_of_the_mean_size": 3.1, "mean_absolute_difference_in_changes_between_members_as_percent_of_their_mean_size": 33.2}}}, {"quantity": "the path's highest free energy above the separate reactants at 25 °C, in kJ/mol", "methods_and_checks": ["Each cluster is a free molecule, whose name gives the bond that breaks after a dash, or as atoms 1 and 2 of its SMILES, and one step's rate isn't a film's etch rate. The functionals' values are def2-TZVPD single points by PySCF 2.15.1, in SMD water unless another continuum is named, on B3LYP-D4's structures, which a learned potential proposed, and with B3LYP-D4's vibrations. Any CCSD(T) is Psi4 1.11's DLPNO, with MP2's correction to the basis limit and ωB97M-V's solvation. The separate reactants are the cluster alone, and the etchant with its waters, each at 1 mol/L but for water, which is pure. Every method's barrier is along the path whose top is the lowest found by ωB97M-V, though it may start from a minimum beside that path, and every method's highest free energy is on that same path, which needn't be the lowest by the other methods. These calculations missed their check against measurements. ωB97M-V's barriers are 13 kJ/mol (17%) off on average for molecules in water, and order 49 of 53 clearly different pairs rightly, but its differences are about as far off as the measured ones are large. Against films' etch rates it's 27 kJ/mol (30%) off for Si, Ge and their compounds, and 44 (54%) too low for metals' oxides. It orders only 24 of 35 clear pairs of films rightly, and wrongly makes nitride faster than silica in dilute HF, and Ge slower than Si in H₂O₂.", {"for": ["no further water molecules", "1 further water molecule"], "about": "The continuum alone hydrates a small ion too weakly, so with few waters the separate reactants lie too high, by tens of kJ/mol where there are none, and the levels above them are too low. The barrier can still be much higher, with so little water to carry a proton or hydrate the group that leaves."}], "members": [{"member": "no further water molecules", "ωB97M-V": -10.1, "PBE0-D3(BJ)": -10.3, "r²SCAN-D4": -23.1, "LC-ωPBE-D3(BJ)": 2.7, "CCSD(T)": -14.0, "ωB97M-V in C-PCM": -8.1}, {"member": "1 further water molecule", "ωB97M-V": 22.3, "PBE0-D3(BJ)": 22.4, "r²SCAN-D4": 10.2, "LC-ωPBE-D3(BJ)": 34.3, "CCSD(T)": 21.3, "ωB97M-V in C-PCM": 19.0}, {"member": "2 further water molecules", "ωB97M-V": 39.4, "PBE0-D3(BJ)": 40.2, "r²SCAN-D4": 28.2, "LC-ωPBE-D3(BJ)": 50.1, "CCSD(T)": 39.7, "ωB97M-V in C-PCM": 36.7}, {"member": "3 further water molecules", "ωB97M-V": 61.1, "PBE0-D3(BJ)": 58.6, "r²SCAN-D4": 45.9, "LC-ωPBE-D3(BJ)": 72.5, "CCSD(T)": 64.5, "ωB97M-V in C-PCM": 50.4}, {"member": "4 further water molecules", "ωB97M-V": 75.8, "PBE0-D3(BJ)": 72.5, "r²SCAN-D4": 60.0, "LC-ωPBE-D3(BJ)": 87.8, "CCSD(T)": 80.5, "ωB97M-V in C-PCM": 63.5}, {"member": "6 further water molecules", "ωB97M-V": 75.2, "PBE0-D3(BJ)": 66.5, "r²SCAN-D4": 57.0, "LC-ωPBE-D3(BJ)": 85.9, "ωB97M-V in C-PCM": 58.6}], "agreement": {"margin": 4.0, "all methods": {"on_each_member's_sign": {"agree": 5, "disagree": 0, "too_close_to_tell": 1}, "on_each_pair's_order": {"agree": 14, "disagree": 0, "too_close_to_tell": 1}}, "PBE0-D3(BJ) against ωB97M-V": {"on_each_member's_sign": {"agree": 6, "disagree": 0}, "on_each_pair's_order": {"agree": 14, "disagree": 0, "too_close_to_tell": 1}, "mean_difference": -2.3, "mean_absolute_difference_as_percent_of_the_mean_size": 5.5, "mean_absolute_difference_in_changes_between_members_as_percent_of_their_mean_size": 9.8}, "r²SCAN-D4 against ωB97M-V": {"on_each_member's_sign": {"agree": 6, "disagree": 0}, "on_each_pair's_order": {"agree": 14, "disagree": 0, "too_close_to_tell": 1}, "mean_difference": -14.2, "mean_absolute_difference_as_percent_of_the_mean_size": 30.1, "mean_absolute_difference_in_changes_between_members_as_percent_of_their_mean_size": 7.9}, "LC-ωPBE-D3(BJ) against ωB97M-V": {"on_each_member's_sign": {"agree": 5, "disagree": 0, "too_close_to_tell": 1}, "on_each_pair's_order": {"agree": 14, "disagree": 0, "too_close_to_tell": 1}, "mean_difference": 11.6, "mean_absolute_difference_as_percent_of_the_mean_size": 24.5, "mean_absolute_difference_in_changes_between_members_as_percent_of_their_mean_size": 2.5}, "ωB97M-V in C-PCM against ωB97M-V": {"on_each_member's_sign": {"agree": 6, "disagree": 0}, "on_each_pair's_order": {"agree": 14, "disagree": 0, "too_close_to_tell": 1}, "mean_difference": -7.27, "mean_absolute_difference_as_percent_of_the_mean_size": 16.8, "mean_absolute_difference_in_changes_between_members_as_percent_of_their_mean_size": 21.2}, "CCSD(T) against ωB97M-V": {"on_each_member's_sign": {"agree": 5, "disagree": 0}, "on_each_pair's_order": {"agree": 10, "disagree": 0}, "mean_difference": 0.7, "mean_absolute_difference_as_percent_of_the_mean_size": 6.4, "mean_absolute_difference_in_changes_between_members_as_percent_of_their_mean_size": 10.3}}}]}